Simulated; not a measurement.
{"title": "Ordered monolayers of R–PO(OH)₂ (R = butyl) on bare Ru(10-10)", "method": "Plane-wave PAW DFT in VASP 6.6.1, at 0 K with no vibrations. rev-vdW-DF2 relaxed the structures, and r²SCAN+rVV10, optB88-vdW and BEEF-vdW are single points on those. The three vdW-DFs use VASP's recommended PAW datasets at 500 eV, and r²SCAN+rVV10 harder ones at 600 eV. The single points have real-space projectors, a dipole correction and on a metal a finer mesh of k-points than the relaxations. Smearing is Gaussian, of 0.15 eV on a metal and otherwise 0.03, and energies are extrapolated to none. At each density, rigid molecules with extended chains were packed from random starts, the learned potential PET-MAD-S with D3 relaxed and varied the best of those, and DFT relaxed the lowest few. The free molecule is the lowest of up to four conformers, with its chain extended. A second search on the potential began from the lowest arrangements of the heads and their protons that it had found with ethyl tails. Where a layer seemed to lie too high it had a further start, which was built from a like layer with another tail or on a like face, or came from a longer search on the potential.", "known_errors": "This kind of calculation missed our marks against measured monolayers, each of which was compared at its measured density, or else at the one with the lowest energy per molecule. For 33 layers the change of work function was off by 0.5 to 0.6 eV (69 to 87%, by the functional), mostly too negative, which is about as poor as guessing one value. Only 8 of those were measured from a clean face, and there rev-vdW-DF2 was off by 0.4 eV (56%). The tilts of 22 were off by 23° (109%), mostly too large. The thicknesses of 13 were off by 18%, and the densities of 18 by 19%, both mostly too small. The energies are unchecked. A second, harder search of 55 random layers found a packing over 0.1 eV lower for 3 of them, by up to 0.3 eV (16%). It moved their changes of work function, which depend strongly on the packing, by about 0.14 eV (12%) on average, and by up to 1.6 eV. Finer k-points moved 16 layers' energies by at most 0.02 eV (0.3% on average). The layer is a perfect crystal with at most three molecules in its cell, on a flat face. So small a cell can space the heads unevenly, which overstates a layer's crowding. A real layer has disordered chains, domains and pinholes, and may rebuild the face, as thiolates do on Cu, Ag and Au by binding adatoms. The search started from the stated form of the head, with acidic protons free to move, so another form may be lower. No barrier to forming the layer, or to its falling apart, was calculated. The energies leave out the entropy that a gas loses on binding, and any solvent, so they don't by themselves say which density forms. ", "face": {"name": "bare Ru(10-10)", "made": "The slab was cut from the bulk crystal, with 8 atomic layers. The lowest 4 are held at the bulk's places. It keeps the lattice constants of r²SCAN+rVV10, and was relaxed again in each layer's own cell.", "caveat": "In r²SCAN+rVV10 this slab is slightly lower with weak magnetic moments, which are probably an artefact of the functional. The values here are with no spin."}, "molecule": {"formula": "C₄H₁₁O₃P", "smiles": "OP(=O)(O)CCCC", "R": "butyl"}, "equation": "R–PO(OH)₂ → RPO₃H* + ½ H₂", "notation": "* marks what is on the face, and a negative energy is downhill from the clean face and the gas. A tilt is from the face's normal, and the thickness runs from the clean face's highest atom to each molecule's highest, both other than H, and is averaged over the cell's molecules. The change of work function is that of the vacuum level over the face, against that under the slab.", "layers": [{"molecules_per_nm²": 4.36, "area_per_molecule_Å²": 22.9, "molecules_in_the_cell": 1, "k_points": "9×9", "energy_of_the_equation_per_molecule_eV": {"rev-vdW-DF2": -2.67, "r²SCAN+rVV10": -2.88, "optB88-vdW": -2.93, "BEEF-vdW": -2.24}, "energy_per_area_in_rev-vdW-DF2_eV_per_nm²": -11.7, "change_of_work_function_eV": {"rev-vdW-DF2": -1.55, "r²SCAN+rVV10": -1.46, "optB88-vdW": -1.5, "BEEF-vdW": -1.34}, "work_function_of_the_clean_slab_eV": {"rev-vdW-DF2": 5.1, "r²SCAN+rVV10": 4.84, "optB88-vdW": 5.04, "BEEF-vdW": 4.96}, "tilt_of_each_tail_degrees": [36], "thickness_Å": 7.5, "gauche_bonds_within_the_cell's_tails": 0, "each_molecule's_bonds_to_the_face_Å": ["O–Ru 2.06, O–Ru 2.10"], "packings_relaxed_with_the_potential": 233, "DFT's_other_packings_above_it_eV_per_molecule": [0.02, 0.15, 0.2]}, {"molecules_per_nm²": 3.49, "area_per_molecule_Å²": 28.7, "molecules_in_the_cell": 2, "k_points": "4×8", "energy_of_the_equation_per_molecule_eV": {"rev-vdW-DF2": -2.59, "r²SCAN+rVV10": -2.8, "optB88-vdW": -2.81, "BEEF-vdW": -2.17}, "energy_per_area_in_rev-vdW-DF2_eV_per_nm²": -9.1, "change_of_work_function_eV": {"rev-vdW-DF2": -1.39, "r²SCAN+rVV10": -1.32, "optB88-vdW": -1.36, "BEEF-vdW": -1.2}, "work_function_of_the_clean_slab_eV": {"rev-vdW-DF2": 5.04, "r²SCAN+rVV10": 4.83, "optB88-vdW": 5.04, "BEEF-vdW": 4.96}, "tilt_of_each_tail_degrees": [36, 40], "thickness_Å": 7.4, "gauche_bonds_within_the_cell's_tails": 0, "each_molecule's_bonds_to_the_face_Å": ["O–Ru 2.05, O–Ru 2.06", "O–Ru 2.11, O–Ru 2.12"], "packings_relaxed_with_the_potential": 236, "DFT's_other_packings_above_it_eV_per_molecule": [0.03, 0.04, 0.27]}], "between_the_densities": {"molecules_per_nm²_with_the_lowest_energy_per_molecule": {"rev-vdW-DF2": 4.36, "r²SCAN+rVV10": 4.36, "optB88-vdW": 4.36, "BEEF-vdW": 4.36}, "one_density_is_within_0.05_eV_of_the_lowest_in_every_method": true, "energy_of_each_added_molecule_eV": {"from 3.49 to 4.36 per nm²": {"rev-vdW-DF2": -3.0, "r²SCAN+rVV10": -3.2, "optB88-vdW": -3.4, "BEEF-vdW": -2.5}}, "note": "An added molecule's energy is a small difference between two layers, which magnifies their errors several times."}, "structure_of_one_layer": {"molecules_per_nm²": 4.36, "cell_Å": [[-2.697, 4.252, 0.0], [-2.697, -4.252, 0.0], [0.0, 0.0, 36.0]], "atoms_Å": ["Ru -2.70 -3.19 1.00 held", "Ru -1.35 -1.06 1.78 held", "Ru -4.05 1.06 3.34 held", "Ru -2.70 3.19 4.11 held", "Ru -2.70 1.06 5.72", "Ru -4.05 -1.06 6.50", "Ru -1.35 1.07 8.01", "Ru -2.70 -1.06 8.78", "Ru -2.70 1.06 1.00 held", "Ru -4.05 -1.06 1.78 held", "Ru -1.35 1.06 3.34 held", "Ru -2.70 -1.06 4.11 held", "Ru -2.70 -3.19 5.72", "Ru -1.35 -1.06 6.51", "Ru -4.05 1.06 8.01", "Ru -2.70 3.18 8.78", "O -5.32 3.37 10.88", "P -4.06 2.87 11.62", "O -2.75 3.10 10.84", "O -4.18 1.34 12.04", "C -3.99 3.74 13.19", "C -2.83 3.31 14.09", "C -2.69 4.22 15.31", "C -1.57 3.78 16.25", "H -3.80 0.65 11.44", "H -4.96 3.60 13.69", "H -3.91 4.81 12.93", "H -1.89 3.32 13.51", "H -2.98 2.26 14.42", "H -3.64 4.24 15.87", "H -2.51 5.25 14.96", "H -1.48 4.44 17.13", "H -1.74 2.75 16.62", "H -0.59 3.79 15.73"]}, "run_times": ["rev-vdW-DF2 relaxation of a molecule in VASP, with the learned potential PET-MAD-S choosing the steps, 4 runs (19 atoms): 325 to 1,616 s each on 32 vCPUs (AMD EPYC).", "single points of a molecule in VASP, in rev-vdW-DF2, optB88-vdW, BEEF-vdW (19 atoms): 177 s on 32 vCPUs (Intel Xeon).", "single points of a molecule in VASP, in r²SCAN+rVV10 (19 atoms): 283 s on 32 vCPUs (AMD EPYC).", "rev-vdW-DF2 relaxation of a molecule in VASP, with the learned potential PET-MAD-S choosing the steps (2 atoms): 160 s on 8 vCPUs (AMD EPYC).", "single points of a molecule in VASP, in rev-vdW-DF2, optB88-vdW, BEEF-vdW (2 atoms): 206 s on 8 vCPUs (AMD EPYC).", "single points of a molecule in VASP, in r²SCAN+rVV10 (2 atoms): 183 s on 8 vCPUs (AMD EPYC).", "search over packings with the learned potential PET-MAD-S and D3, 6 runs (28 to 34 atoms): 136 to 207 s each on 16 vCPUs (AMD EPYC, Intel Xeon).", "rev-vdW-DF2 relaxation in VASP, with the learned potential PET-MAD-S choosing the steps, 9 runs (16 to 40 atoms): 421 to 3,150 s each on 16 vCPUs (AMD EPYC, Intel Xeon).", "single points in VASP, in rev-vdW-DF2, optB88-vdW, BEEF-vdW, 4 runs (16 to 40 atoms): 3,610 to 9,264 s each on 16 vCPUs (AMD EPYC).", "single points in VASP, in r²SCAN+rVV10, 4 runs (16 to 76 atoms): 3,032 to 7,014 s each on 32 vCPUs (AMD EPYC, Intel Xeon).", "single points in VASP, in rev-vdW-DF2, with spin (34 atoms): 1,426 s on 16 vCPUs (AMD EPYC).", "search over packings with the learned potential PET-MAD-S and D3, 6 runs (64 to 76 atoms): 329 to 487 s each on 32 vCPUs (AMD EPYC).", "rev-vdW-DF2 relaxation in VASP, with the learned potential PET-MAD-S choosing the steps, 4 runs (76 atoms): 2,187 to 3,399 s each on 32 vCPUs (AMD EPYC, Intel Xeon).", "single points in VASP, in rev-vdW-DF2, optB88-vdW, BEEF-vdW, 2 runs (76 atoms): 6,187 to 7,038 s each on 32 vCPUs (AMD EPYC).", "single points in VASP, in rev-vdW-DF2, with spin (76 atoms): 2,041 s on 32 vCPUs (AMD EPYC)."]}